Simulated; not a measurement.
{"formula": "RaMg2As2", "space_group": "P-3m1", "property": "band gap", "method": {"name": "HSE06, without phonons or spin–orbit coupling, but for the values that name the coupling", "program": "dft", "known_error": "In our tests on 150 semiconductors to which it gave 1 to 4 eV, HSE06 missed the measured gap by 0.3 eV on average, and was up to about 1 eV too narrow in ionic ones."}, "notes": ["The change that spin–orbit coupling makes to the gap is from HSE06 made self-consistent with it.", "In our tests on 16 gaps under 4 eV, HSE06 with the coupling was 0.2 eV narrower than measured on average, and it can be 1 eV narrower in an ionic crystal.", "The remaining notes are on the crystal's structure and ground state.", "Nearly all the compounds of Ra from which the hull is built are copies of like elements' compounds, so a missing competing phase is likelier than usual."], "structure": {"cell": {"a": 4.503, "c": 7.931}, "sites": [["Ra", "1a", 0, 0, 0], ["Mg", "2d", "1/3", "2/3", 0.3805], ["As", "2d", "1/3", "2/3", 0.72]], "relaxed_in": "r²SCAN+rVV10", "starting_structure": "a guess, made by putting other elements into another crystal's structure, with its cell estimated from like compounds, by learned potentials and a fit to DFT's volumes"}, "values": {"band_gap_eV": 1.7, "gap_type": "indirect", "valence_top_at": "Γ", "conduction_bottom_at": "M", "least_direct_gap_eV": 1.84, "least_direct_gap_at": "Γ", "band_gap_with_spin_orbit_eV": 1.59, "least_direct_gap_with_spin_orbit_eV": 1.73}, "ground_state": {"method": "r²SCAN+rVV10", "program": "dft", "energy_above_hull_meV_per_atom": 0, "band_gap_eV": 1.44, "band_gap_with_spin_orbit_eV": 1.35, "magnetic_order": "none"}, "run_times": {"this_property": ["HSE06 single point with band energies (5 atoms, 144 k-points, bands at 1 k-point): 9 s on 16 vCPUs (AMD EPYC).", "HSE06 single point (5 atoms, 36 k-points): 8 s on 16 vCPUs (AMD EPYC).", "HSE06+SOC single point (5 atoms, 36 k-points): 2.0 min on 16 vCPUs (Intel Xeon).", "Together these used 37 vCPU-minutes."]}}